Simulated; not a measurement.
{"property": "how strain changes a point defect's energies", "host": "zinc-blende GaAs", "formula": "GaAs", "defect": "C on a site of As paired with an interstitial H", "symbol": "C_As–H_i", "method": "Plane-wave PAW DFT, in a supercell of 256 sites with one k-point away from Γ, Gaussian smearing of 0.01 eV and no symmetry, at 0 K and without vibrations, dispersion or spin–orbit coupling. Each charge starts from its own lowest site, structure and spin, which a search of many sites, rebonded shapes and random moves had found in r²SCAN and HSE06, without strain and with an older build. HSE06 relaxed the atoms to 0.005 eV/Å without strain, and to 0.01 at each strain of the series. DD-r²SCAN and r²SCAN each moved the atoms again, without strain. Each method has its own lattice and elastic constants, and its cutoff's middle is 510 eV in HSE06, 570 eV in DD-r²SCAN and 570 eV in r²SCAN. DD-r²SCAN is a dielectric-dependent global hybrid on r²SCAN, whose 8.6% of exact exchange is the inverse of r²SCAN's optical permittivity. G₀W₀ gives only the slope of the host's gap, on r²SCAN's orbitals and lattice and among 6×6×6 k-points, and warned that its gap or screening isn't converged. Each relaxed cell was searched for lower electronic states. A strained one starts from the unstrained structure and magnetic order, so another form may come lower under strain. Dipoles come from the stress less the perfect supercell's, averaged over the defect's own symmetry.", "known_error": "Against measurements, and as a share of their mean size, HSE06 missed the volumes of 12 dopants in Si, Ge, GaAs and diamond by 20% on average, the pressure shifts of 16 levels in Si, Ge, GaAs and InP by 19%, and the traceless dipoles of 6 defects in Si and diamond by 26%, with every clear sign right. Most of those levels' shifts are largely the band's own. No other host was checked, and so no oxide or nitride.", "definitions": "Strain and stress are positive in tension. The conventional cell's a lies along x and its b in the plane of x and y, and tensors are listed as xx, yy, zz, yz, xz and xy. The elastic dipole is minus the formation energy's slope in the strain, with the atoms' chemical potentials fixed. The relaxation volume is that energy's slope in the pressure, where 1 Å³ is 6.24 meV/GPa. It's the crystal's change of volume at a fixed number of sites. An atom's listed neighbours are only its nearest, and may leave out bonds that are over about a tenth longer. Under biaxial strain the crystal is a film on the named plane with a free face, and under uniaxial stress a bar along the named direction with free sides, both by linear elasticity. Slopes are for the printed orientation under each equivalent plane or direction. The series takes at each sign the one that lowers the energy most, as if the defect could turn.", "notes": [], "host_crystal": {"space_group": "F-43m", "a_b_c_Å": {"HSE06": [5.683, 5.683, 5.683], "DD-r²SCAN": [5.658, 5.658, 5.658], "r²SCAN": [5.668, 5.668, 5.668]}, "volume_per_atom_Å3": {"HSE06": 22.95, "DD-r²SCAN": 22.64, "r²SCAN": 22.76}, "bulk_modulus_GPa": {"HSE06": 72, "DD-r²SCAN": 75, "r²SCAN": 72}, "elastic_constants_in_HSE06_GPa": {"C11": 117, "C12": 50, "C44": 60}, "band_gap_eV": {"HSE06": 1.29, "DD-r²SCAN": 1.4, "r²SCAN": 0.96}, "gap_under_pressure_meV_per_GPa": {"HSE06": 118.0, "DD-r²SCAN": 113.3, "r²SCAN": 110.7, "G₀W₀": 123.9}}, "states": [{"charge": 0, "net_spin_μB": 0, "structure_in_HSE06": {"point_group_within_0.04_Å": "3m", "in_words": "One C has 1 H at 1.11 Å and 3 Ga at 2.03 Å, and lies 0.32 Å from a site of As, which in the perfect crystal has 4 neighbours at a mean 2.46 Å. One H lies between the sites, with 1 C at 1.11 Å. The host's other largest moves are Ga by 0.54 Å, Ga by 0.35 Å, Ga by 0.35 Å and Ga by 0.35 Å.", "nearest_atoms_Å": ["H -0.32 0.32 -0.32", "C 0.32 -0.32 0.32", "Ga 1.41 -1.41 -1.00", "Ga -1.00 -1.41 1.41", "Ga 1.41 1.00 1.41", "Ga -1.60 1.60 -1.60"]}, "Bader_charges_and_volumes_in_HSE06": "C -1.10 e and 16.0 Å³; H -0.09 e and 6.1 Å³; the perfect host's As -0.81 e and 29.4 Å³; the perfect host's Ga +0.81 e and 16.5 Å³", "elastic_dipole_eV": {"HSE06": [-5.2, -5.2, -5.2, -2.7, 2.7, -2.7], "DD-r²SCAN": [-5.3, -5.3, -5.3, -2.6, 2.6, -2.6], "r²SCAN": [-5.2, -5.2, -5.2, -2.5, 2.5, -2.5]}, "relaxation_volume_Å3": {"HSE06": -11.5, "DD-r²SCAN": -11.4, "r²SCAN": -11.6}, "slopes_of_the_formation_energy": {"meV_per_%_of_biaxial_strain": {"(0 0 1), (0 1 0), (1 0 0)": {"HSE06": 59, "DD-r²SCAN": 61, "r²SCAN": 60}}, "meV_per_%_of_strain_under_uniaxial_stress": {"[1 1 0], [1 0 -1], [0 1 1]": {"HSE06": 57, "DD-r²SCAN": 57, "r²SCAN": 55}, "[1 -1 0], [0 1 -1], [1 0 1]": {"HSE06": 1, "DD-r²SCAN": 3, "r²SCAN": 4}}}}], "agreement_of_the_methods": "Each of the defect's volumes and slopes has 3 methods. Of the 3 that aren't close to zero, they agree on every sign, and their range is a median 3% of the largest size.", "series_in_HSE06": {"hydrostatic_pressure": {"volume_change_%": [-1.5, 0.0, 1.5], "pressure_GPa": [1.12, 0.0, -1.04], "band_gap_eV": [1.413, 1.285, 1.158], "charge_0": {"change_in_formation_energy_meV": [-80, 0, 74], "mean_distance_from_C_to_its_1_nearest_H_Å": [1.107, 1.108, 1.107], "mean_distance_from_H_to_its_1_nearest_C_Å": [1.107, 1.108, 1.107]}}, "biaxial_strain_on_(0 0 1)_unless_another_is_named": {"strain_%": [-2.0, -1.0, 0.0, 1.0, 2.0], "stress_GPa": [-2.67, -1.29, 0.0, 1.2, 2.32], "volume_change_per_unit_strain": 1.15, "band_gap_eV": [1.393, 1.343, 1.285, 1.115, 0.947], "charge_0": {"change_in_formation_energy_meV": [-137, -64, 0, 55, 102], "mean_distance_from_C_to_its_1_nearest_H_Å": [1.107, 1.108, 1.108, 1.107, 1.107], "mean_distance_from_H_to_its_1_nearest_C_Å": [1.107, 1.108, 1.108, 1.107, 1.107]}}, "uniaxial_stress_along_[1 1 0]_unless_another_is_named": {"strain_%": [-1.0, 0.0, 1.0], "stress_GPa": [-1.25, 0.0, 1.19], "volume_change_per_unit_strain": 0.56, "band_gap_eV": [1.271, 1.285, 1.201], "charge_0": {"direction": ["[1 1 0]", null, "[1 -1 0]"], "change_in_formation_energy_meV": [-57, 0, -3], "mean_distance_from_C_to_its_1_nearest_H_Å": [1.107, 1.108, 1.107], "mean_distance_from_H_to_its_1_nearest_C_Å": [1.107, 1.108, 1.107]}}}, "run_times": ["HSE06 relaxation and search for lower states of the perfect supercell, in the DFT code (256 atoms): 126 s on one H200.", "HSE06 relaxation and search for lower states, in the DFT code (257 atoms): 129 s on one H200.", "HSE06 relaxations and searches for lower states under strain of the perfect supercell, in the DFT code (256 atoms): 252 s on one H100.", "HSE06 relaxations and searches for lower states under strain of the perfect supercell, in the DFT code, 3 runs (256 atoms): 242 to 459 s each on one H200.", "HSE06 relaxations and searches for lower states under strain, in the DFT code (257 atoms): 1,015 s on one H200.", "DD-r²SCAN relaxation and search for lower states of the perfect supercell, in the DFT code (256 atoms): 180 s on one H100.", "DD-r²SCAN relaxation and search for lower states, in the DFT code (257 atoms): 167 s on one H200.", "r²SCAN relaxation and search for lower states of the perfect supercell, in the DFT code (256 atoms): 332 s on 32 vCPUs (AMD EPYC).", "r²SCAN relaxation and search for lower states, in the DFT code (257 atoms): 562 s on 32 vCPUs (Intel Xeon)."]}